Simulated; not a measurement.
{"formula": "SrInP", "space_group": "Pnma", "property": "Bader charges", "method": {"name": "r²SCAN+rVV10, with Bader's analysis of the density", "program": "our DFT code", "known_error": "In our tests on over 100 crystals, our DFT code's and VASP's mean charges of an element differed by 0.01 e in the median, and by about 0.3 e at most, in perchlorates, where our DFT code's match a calculation with all the electrons."}, "notes": ["A Bader charge is not an oxidation state: in a salt it's usually smaller, and in an alloy it also counts how the atoms share the space.", "Our own script averages the atoms' charges, and gives any maximum of the density on a bond between two like atoms of a non-metal or metalloid to those atoms.", "Electrons between the atoms, as in an electride, count as an atom's unless the density has a maximum there."], "values": {"mean_charges_e": {"Sr": 1.44, "In": 0.11, "P": -1.55}, "mean_basin_volumes_Å3": {"Sr": 20.3, "In": 26.4, "P": 35.2}}, "structure": {"cell": {"a": 7.426, "b": 4.793, "c": 9.206}, "sites": [["Sr", "4c", 0.1308, 0.25, 0.1613], ["In", "4c", 0.4887, 0.25, 0.9203], ["P", "4c", 0.1492, 0.25, 0.8276]], "relaxed_in": "r²SCAN+rVV10", "starting_structure": "a guess, made by putting other elements into a known structure and scaling its cell"}, "ground_state": {"method": "r²SCAN+rVV10", "program": "our DFT code", "energy_above_hull_meV_per_atom": 20, "magnetic_order": "none"}, "run_times": {"this_property": ["Our DFT code, r²SCAN+rVV10 single point with Bader charges (12 atoms, 280 k-points): 11 s on 16 vCPUs (AMD EPYC)."]}}